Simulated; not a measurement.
{"formula": "Ag2Ta2O3F6", "space_group": "P2_12_12_1", "property": "band gap", "method": {"name": "HSE06, without phonons or spin–orbit coupling, but for the values that name the coupling", "program": "dft"}, "notes": ["The change that spin–orbit coupling makes to the gap is from HSE06 made self-consistent with it.", "HSE06's band edges weren't searched for again with the coupling, so its gap with that may really be narrower.", "Coordinates of k are in the reciprocal axes of the conventional cell."], "caution": "The crystal's structure or ground state is in some doubt; see the notes after the results.", "structure": {"cell": {"a": 5.619, "b": 9.096, "c": 14.398}, "sites": [["Ag", "4a", -0.0346, 0.1841, 0.4024], ["Ag", "4a", 0.0373, 0.5664, 0.8281], ["Ta", "4a", 0.0548, 0.02, 0.9493], ["Ta", "4a", 0.0541, 0.273, 0.1537], ["O", "4a", -0.0602, 0.6789, 0.4638], ["O", "4a", 0.1557, 0.9308, 0.3868], ["O", "4a", 0.1621, 0.6077, 0.6348], ["F", "4a", 0.0366, 0.8304, 0.8835], ["F", "4a", 0.0568, 0.3512, 0.2832], ["F", "4a", 0.2462, 0.1157, 0.2056], ["F", "4a", 0.2222, 0.6656, 0.3022], ["F", "4a", 0.2509, 0.902, 0.0393], ["F", "4a", 0.214, 0.4319, 0.4789]], "relaxed_in": "r²SCAN", "starting_structure": "a guess, made by putting other elements into another crystal's structure, and relaxing or resizing it with learned potentials"}, "values": {"band_gap_eV": 4.82, "gap_type": "indirect, but nearly direct", "valence_top_at": "zone-boundary point k = (0, 0.5, 0.5)", "conduction_bottom_at": "Γ", "least_direct_gap_eV": 4.83, "least_direct_gap_at": "Γ", "band_gap_with_spin_orbit_eV": 4.64, "least_direct_gap_with_spin_orbit_eV": 4.66}, "ground_state": {"method": "r²SCAN", "program": "dft", "energy_above_hull_meV_per_atom": 0, "band_gap_eV": 3.42, "band_gap_with_spin_orbit_eV": 3.2, "magnetic_order": "none"}, "notes_on_the_results": {"notes": ["The remaining notes are on the crystal's structure and ground state.", "The crystal's relaxation moved far from the starting structure.", "The ground state's band edges weren't searched for again with spin–orbit coupling, so its gap with that may be too wide."], "on_the_method": {"known_error": "In our tests on 35 oxides of early transition metals to which it gave over 4 eV, HSE06's gap was always wider than the measured one, mostly an edge of absorption, by 1.0 eV on average."}}, "run_times": {"this_property": ["HSE06 single point with band energies (52 atoms, 8 k-points, bands at 5 k-points): 65 s on 32 vCPUs (Intel Xeon).", "HSE06 single point with band energies (52 atoms, 6 k-points, bands at 1 k-point): 66 s on 16 vCPUs (Intel Xeon).", "HSE06+SOC single point with band energies (52 atoms, 6 k-points, bands at 1 k-point): 4.1 min on 32 vCPUs (Intel Xeon).", "Together these used 3.1 vCPU-hours."]}}